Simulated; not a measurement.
{"property": "binding of a point defect to a dislocation", "host": "Ta", "host_structure": "bcc", "dislocation": "1/2⟨111⟩ edge dislocation", "burgers_vector": "1/2⟨111⟩, 2.84 Å long", "line": "⟨112⟩", "glide_plane": "{110}", "defect": "Sb in place of Ta", "series": ["Substitutes for Ta, and its vacancy, at the 1/2⟨111⟩ edge dislocation in Ta, by defect", "Sb in place of Ta at the dislocations of Ta, by dislocation", "Substitutional Sb at the 1/2⟨111⟩ edge dislocation in bcc elements, by host"], "definition": "The defect's energy in the perfect crystal less that at its best place found at the core, each over the same cell without it, so that a positive value means attraction. The defect is defined by the atoms added and removed, and may take any shape.", "cell": "A periodic cell of 414 atoms, 8.0 Å long along the line, has two straight dislocations of opposite sign. Each lies 20 Å from the nearest other, and the cell was strained to cancel its mean normal stresses across the line, which leaves shear stresses of up to 0.3 GPa. One dislocation takes the defect.", "method": "Plane-wave PAW DFT in our DFT code, at 0 K, with no vibrations or spin–orbit coupling. Every run has a cutoff of 330 eV (the middle of its fade, and below the program's default for many elements), with our DFT code's larger frozen core for Ta, and Gaussian smearing of 0.25 eV. PBEsol relaxed the structures, at its own lattice. The values in r²SCAN and RPBE are single points on those, scaled to each one's own volume. Each supercell's energy follows our DFT code's search for lower electronic states, magnetic ones included. The reference is a perfect supercell of 216 atoms with the same length along the line. Forces are under 0.02 eV/Å, with the atoms over 11 Å across the line from the defect held, on a 1×1×2 k-mesh that is shifted by a quarter step. Half-shifted meshes of 2×2×8 and 3×3×8 in the two cells, run from the same moments with no new search, change PBEsol's binding by -0.08 eV, which is added to each method's value. They also decide between places within 0.08 eV.", "search": "At the core the learned potential PET-MAD made 47 relaxations, from unlike sites and from random leaps. DFT relaxed 6 structures: the lowest of those and some sites picked for their strain or bonding. The perfect crystal was searched likewise, with 1 in DFT.", "known_errors": "This kind of calculation narrowly missed its check against measurements. r²SCAN gave 9 of 13 bindings within a factor of 1.5 (median error 18%), while H in Al, N in Fe, O in Ta and Ag in Al were 36 to 70% too weak. Differences between like cases had 13 of 16 signs right, but a median error of 53%, where 50% was allowed. That covers only the hosts Al, Fe, Ni, Cu, Ag, Ta and W. In a test with embedded-atom potentials, this cell bound a vacancy 8% more strongly in W and 2% more strongly in Fe than a cell over twice as wide. In 5 DFT repeats, a line at least half as long again changed the binding by 0.015 eV (3%) on average. In 11 random cases, a search twice as wide and from another seed changed none by over 0.03 eV (3%). On nine bindings in Al, Cu, Mo and W, eight of them in smaller cells, r²SCAN in VASP differed by 0.012 eV (2%) on average, and by at most 0.035 eV (9%). On 27 in Al, Nb and Ta it differed by 0.029 eV (4%) on average, and most for Fe, whose moments differed too: by 0.12 eV (14%) in Ta, and by 0.23 eV in Nb, where our DFT code found no binding. In 58 tests of r²SCAN, PBEsol and RPBE on small cells, these settings gave forces within 0.5% of those at 600 eV with the default cores.", "binding_energy_eV": {"PBEsol": 0.27, "r²SCAN": 0.14, "RPBE": 0.25}, "agreement": "All find attraction. They span 0.13 eV, or 59% of their mean size.", "by_place": {"about": "PBEsol's binding at each unlike place that it relaxed, on the relaxations' mesh, plus the finer meshes' change of the best place's binding. So the other rows can be 0.1 eV off.", "columns": ["x from the core's middle (Å)", "y", "the clean site's volume (% over the crystal's)", "nearest atoms", "binding (eV)"], "rows": [[0.5, 1.9, 11.5, "13 Ta at 2.83–3.51 Å", 0.27], [0.0, -0.8, -2.7, "12 Ta at 2.67–3.21 Å", 0.21], [-0.9, -0.7, -3.2, "12 Ta at 2.67–3.27 Å", 0.2], [-1.8, -0.7, -3.3, "12 Ta at 2.68–3.33 Å", 0.16], [-14.5, 0.0, -0.3, "14 Ta at 2.90–3.30 Å", -0.06, "between the dislocations"], [0.0, -3.2, -3.8, "14 Ta at 2.78–3.45 Å", -0.29]]}, "structures_in_PBEsol": {"about": "Of the main states. Atoms are given in Å from the guest, with z along the line, and at the core y normal to {110}. The crystal's nearest neighbours are 2.84 Å apart. A Löwdin charge depends on its basis, and suits only a comparison of the two places.", "clean_core": {"atoms_unlike_the_crystal's_by_common_neighbour_analysis_in_8.04_ang_of_line": {"other": 13}}, "at_the_core": {"ang_from_the_core's_middle": 1.9, "side": "away from the extra half-plane (stretched)", "clean_site's_Voronoi_volume_percent_over_the_crystal's": 11.5, "nearest_atoms": "13 Ta at 2.83–3.51 Å", "ang_off_its_site": 0.1, "host_atoms_that_moved_over_0.3_bonds": 0, "Lowdin_charge_e": -0.01, "moment_added_to_the_cell_muB": 0.0, "atoms": ["Sb 0.00 0.00 0.00", "Ta 1.00 2.26 -1.37", "Ta -1.10 2.23 1.41", "Ta 0.32 -2.47 1.43", "Ta -0.52 -2.49 -1.36", "Ta 1.15 -0.08 2.78", "Ta -1.25 -0.09 -2.74", "Ta 3.25 -0.01 0.07", "Ta 1.97 2.20 1.36", "Ta -2.07 2.18 -1.32", "Ta -3.35 -0.05 -0.02", "Ta 2.18 -0.05 -2.60", "Ta 2.10 -2.51 -1.14", "Ta -2.30 -0.08 2.65", "Ta -2.29 -2.55 1.19", "Ta 2.93 -2.44 1.53", "Ta -3.12 -2.48 -1.49"]}, "in_the_perfect_crystal": {"nearest_atoms": "14 Ta at 2.91–3.29 Å", "ang_off_its_site": 0.0, "host_atoms_that_moved_over_0.3_bonds": 0, "Lowdin_charge_e": 0.06, "moment_added_to_the_cell_muB": 0.0, "atoms": ["Sb 0.00 0.00 0.00", "Ta -2.91 0.00 0.00", "Ta 2.91 -0.01 0.00", "Ta -0.97 2.38 1.37", "Ta 0.97 -2.38 -1.37", "Ta 0.96 2.39 -1.37", "Ta -0.96 -2.39 1.37", "Ta -0.97 0.00 -2.75", "Ta 0.97 0.00 2.75", "Ta -1.90 0.00 2.65", "Ta 1.90 0.00 -2.65", "Ta 1.90 2.32 1.34", "Ta -1.90 -2.32 -1.34", "Ta 1.90 -2.33 1.34", "Ta -1.90 2.33 -1.35"]}}, "run_times": ["PBEsol relaxation of the host alone in the dipole's cell, with a search for lower electronic states, in our DFT code (414 atoms): 88 s on one H200.", "a search of a defect's sites and shapes, with the learned potential PET-MAD, 2 runs (216 to 414 atoms): 73 to 180 s each on 16 vCPUs (Intel Xeon).", "PBEsol relaxation of the defect in the dipole's cell, with a search for lower electronic states, in our DFT code, 6 runs (414 atoms): 75 to 80 s each on one H100.", "PBEsol single point of the host alone in the dipole's cell, on a finer mesh, in our DFT code (414 atoms): 34 s on one H100.", "PBEsol single point of the defect in the dipole's cell, on a finer mesh, in our DFT code, 3 runs (414 atoms): 32 to 36 s each on one H100.", "r²SCAN single point of the defect in the dipole's cell, with a search for lower electronic states, in our DFT code (414 atoms): 115 s on one H100.", "r²SCAN single point of the host alone in the dipole's cell, with a search for lower electronic states, in our DFT code (414 atoms): 118 s on one H100.", "RPBE single point of the defect in the dipole's cell, with a search for lower electronic states, in our DFT code (414 atoms): 65 s on one H100.", "RPBE single point of the host alone in the dipole's cell, with a search for lower electronic states, in our DFT code (414 atoms): 64 s on one H200.", "PBEsol relaxation of the host alone in the perfect supercell, with a search for lower electronic states, in our DFT code (216 atoms): 687 s on 16 vCPUs (AMD EPYC).", "PBEsol relaxation of the defect in the perfect supercell, with a search for lower electronic states, in our DFT code (216 atoms): 28 s on one H100.", "PBEsol single point of the host alone in the perfect supercell, on a finer mesh, in our DFT code (216 atoms): 20 s on one H200.", "PBEsol single point of the defect in the perfect supercell, on a finer mesh, in our DFT code (216 atoms): 22 s on one H100.", "r²SCAN single point of the defect in the perfect supercell, with a search for lower electronic states, in our DFT code (216 atoms): 41 s on one H100.", "r²SCAN single point of the host alone in the perfect supercell, with a search for lower electronic states, in our DFT code (216 atoms): 1,145 s on 16 vCPUs (AMD EPYC).", "RPBE single point of the defect in the perfect supercell, with a search for lower electronic states, in our DFT code (216 atoms): 24 s on one H100.", "RPBE single point of the host alone in the perfect supercell, with a search for lower electronic states, in our DFT code (216 atoms): 814 s on 16 vCPUs (AMD EPYC)."]}